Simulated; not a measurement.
{"property": "wetting of a surface by a metal: the energies of its first pseudomorphic layers", "metal": "W", "substrate": "Os(0001)", "series": ["Whole layers on Os(0001), by the metal", "Whole layers of W, by the substrate"], "slab": "The slab was cut from the bulk crystal, and its lowest 2 atoms are held. Its cell has 8 atoms.", "method": "Plane-wave PAW DFT, with a dipole correction, a 17×17 k-mesh and 0.15 eV of Gaussian smearing, from which the energies are extrapolated to none. r²SCAN+rVV10 (cutoff 570 eV) chose the structures. PBEsol (420 eV), rev-vdW-DF2 (420 eV) and RPBE (420 eV) relaxed those again wherever they give a value, with no wider search. Each of these has its own lattice constant, with r²SCAN+rVV10's c/a. In the DFT code each final energy had a search for lower electronic states with collinear spins, which doesn't try every magnetic order. There is no spin–orbit, zero-point or thermal term, and no vibrations were calculated. The free atom is in each method's lowest state, which needn't be the real atom's.", "search": "Each layer has one atom in the face's smallest cell. It was relaxed from each deep hollow of the best stack so far. Each method then relaxed the best again from a shifted start with no symmetry, while the other places may be saddles. The buried layer began as the first, with its atom and the substrate's top one swapped. The face's smallest cell allows nothing with a longer period, such as a slightly denser or looser layer, a dislocation, a ripple, or an alloy or antiferromagnetic order within a layer, any of which could lie lower. The clean face is unreconstructed too, which favours wetting where the real one reconstructs.", "definitions": "A layer's energy is the best stack's with it less the best without it, for each atom, over the unstrained bulk metal. If the first is negative, a whole layer is lower than large islands on this bare surface, so the metal wets it in equilibrium. If it's positive, this pseudomorphic layer alone doesn't wet.", "known_errors": "This method missed our own mark against measurements. In r²SCAN+rVV10 the first layer's sign gave the observed growth in 29 of 35 pairs, and wrongly said 'wets' in 1 and 'does not wet' in 5, while guessing that metals alone are wetted gets 29. Most of the latter misses are cobalt's. Real growth needn't be in equilibrium, and no nitride or carbide was among those pairs. On twelve of their own faces, metals' layers, which should be zero, were within 0.04 eV of it (about 1% of their cohesive energies). The smallest cell can hold a layer that isn't stable. Growing a stack layer by layer can miss a lower one. ", "layers'_energies_over_the_bulk_metal_eV": {"layer 1": {"r²SCAN+rVV10": 0.25, "PBEsol": 0.19, "rev-vdW-DF2": 0.19, "RPBE": 0.24}, "layer 2": {"r²SCAN+rVV10": 0.42, "PBEsol": 0.36, "rev-vdW-DF2": 0.34, "RPBE": 0.35}, "layer 3": {"r²SCAN+rVV10": 0.48, "PBEsol": 0.46, "rev-vdW-DF2": 0.44, "RPBE": 0.44}}, "agreement_on_the_sign": {"layer 1": "all 4 methods agree", "layer 2": "all 4 methods agree", "layer 3": "all 4 methods agree"}, "first_layer's_change_of_the_surface_energy_J_per_m2": {"r²SCAN+rVV10": 0.62, "PBEsol": 0.47, "rev-vdW-DF2": 0.46, "RPBE": 0.58}, "first_layer's_binding_against_free_atoms_eV": {"r²SCAN+rVV10": 8.1, "PBEsol": 8.95, "rev-vdW-DF2": 8.54, "RPBE": 7.42}, "first_layer_buried_under_the_substrate's_top_layer_over_lying_on_it_eV": {"r²SCAN+rVV10": -0.22, "PBEsol": -0.2, "rev-vdW-DF2": -0.23, "RPBE": -0.26}, "free_atom's_unpaired_electrons": {"r²SCAN+rVV10": 6.0, "PBEsol": 6.0, "rev-vdW-DF2": 6.0, "RPBE": 6.0}, "bulk_metal_cohesive_energy_eV": {"r²SCAN+rVV10": 8.35, "PBEsol": 9.14, "rev-vdW-DF2": 8.73, "RPBE": 7.65}, "in_r²SCAN+rVV10": {"surface_cell_ang": [[2.731, 0.0], [1.365, 2.365]], "bulk_metal": "bcc, with a = 3.162 Å", "principal_strains_of_the_layers_percent": {"against its own bcc (110)": [5.8, -13.6], "against fcc (111) at the same volume per atom": [-3.1, -3.1]}, "clean_slab": {"work_function_eV": 5.43}, "with 1 layer": {"neighbours_beneath_from_the_first_layer_up": ["3 Os at 2.70 Å, and straight above Os at a depth of 4.38 Å"], "top_layer's_other_places_over_this_one_eV": {"3 Os at 2.72 Å": 0.07}, "bader_charges_from_the_first_layer_up_e": [0.26], "Hirshfeld_moments_from_the_first_layer_up_muB": [0.0], "top_layer's_d_band_centre_within_-10_to_8_eV_of_the_Fermi_level_eV": 0.19, "work_function_eV": 5.47, "atoms_ang": ["Os 0.000 0.000 2.000", "Os 2.731 1.577 4.155", "Os 0.000 0.000 6.294", "Os 2.731 1.576 8.461", "Os 0.001 0.000 10.620", "Os 2.732 1.576 12.765", "Os 0.002 -0.001 14.902", "Os 2.733 1.576 17.092", "W 4.098 2.364 19.283"]}, "with 2 layers": {"neighbours_beneath_from_the_first_layer_up": ["2 Os at 2.73 Å and 1 Os at 2.74 Å, and straight above Os at a depth of 4.40 Å", "1 W at 2.71 Å, 1 W at 2.88 Å and 1 W at 3.10 Å"], "bader_charges_from_the_first_layer_up_e": [0.36, -0.07], "Hirshfeld_moments_from_the_first_layer_up_muB": [0.0, 0.0], "top_layer's_d_band_centre_within_-10_to_8_eV_of_the_Fermi_level_eV": 0.2, "work_function_eV": 5.46, "atoms_ang": ["Os 0.000 0.000 2.000", "Os 2.731 1.577 4.155", "Os 0.000 0.000 6.296", "Os 2.730 1.578 8.466", "Os 0.000 0.002 10.620", "Os 2.732 1.580 12.768", "Os 0.002 0.001 14.914", "Os 2.736 1.584 17.083", "W 4.101 2.369 19.316", "W 6.593 3.600 21.716"]}, "with 3 layers": {"neighbours_beneath_from_the_first_layer_up": ["2 Os at 2.73 Å and 1 Os at 2.75 Å, and straight above Os at a depth of 4.40 Å", "1 W at 2.75 Å and 1 W at 2.81 Å", "1 W at 2.65 Å and 1 W at 2.81 Å"], "top_layer's_other_places_over_this_one_eV": {"1 W at 2.63 Å and 1 W at 2.86 Å": 0.03}, "bader_charges_from_the_first_layer_up_e": [0.31, 0.02, -0.04], "Hirshfeld_moments_from_the_first_layer_up_muB": [0.0, 0.0, 0.0], "top_layer's_d_band_centre_within_-10_to_8_eV_of_the_Fermi_level_eV": 0.13, "work_function_eV": 5.43, "atoms_ang": ["Os 0.000 0.000 2.000", "Os 2.731 1.577 4.155", "Os 0.000 0.000 6.296", "Os 2.731 1.576 8.465", "Os -0.001 -0.001 10.619", "Os 2.730 1.575 12.769", "Os -0.001 -0.001 14.912", "Os 2.731 1.569 17.079", "W 4.096 2.343 19.317", "W 6.770 4.750 21.738", "W 7.978 4.778 24.099"]}, "with the buried layer": {"top_atoms_ang": ["Os 2.724 1.580 12.766", "Os -0.007 0.004 14.898", "W 2.721 1.582 17.222", "Os 4.086 2.370 19.323"]}}, "run_times": ["r²SCAN+rVV10 relaxation of a bulk metal in the DFT code, 2 runs (1 to 2 atoms): 11 to 18 s each on 8 vCPUs (AMD EPYC).", "r²SCAN+rVV10 relaxation of a clean slab (8 atoms): 87 s on 16 vCPUs (AMD EPYC).", "r²SCAN+rVV10 relaxation of whole layers, with the search for lower states, in the DFT code, 8 runs (9 to 11 atoms): 148 to 536 s each on 8 vCPUs (AMD EPYC).", "r²SCAN+rVV10 relaxation of whole layers from a shifted start, with no symmetry, in the DFT code, 4 runs (9 to 11 atoms): 64 to 156 s each on 8 vCPUs (AMD EPYC).", "PBEsol relaxation of a bulk metal in the DFT code, 2 runs (1 to 2 atoms): 8 to 9 s each on 8 vCPUs (AMD EPYC).", "PBEsol relaxation of a clean slab (8 atoms): 6 s on 16 vCPUs (AMD EPYC).", "PBEsol relaxation of whole layers, with the search for lower states, in the DFT code, 4 runs (9 to 11 atoms): 65 to 132 s each on 8 vCPUs (AMD EPYC).", "PBEsol relaxation of whole layers from a shifted start, with no symmetry, in the DFT code, 4 runs (9 to 11 atoms): 37 to 89 s each on 8 vCPUs (AMD EPYC).", "rev-vdW-DF2 relaxation of a bulk metal in the DFT code, 2 runs (1 to 2 atoms): 12 to 17 s each on 8 vCPUs (AMD EPYC).", "rev-vdW-DF2 relaxation of a clean slab (8 atoms): 6 s on 16 vCPUs (AMD EPYC).", "rev-vdW-DF2 relaxation of whole layers, with the search for lower states, in the DFT code, 4 runs (9 to 11 atoms): 85 to 178 s each on 8 vCPUs (AMD EPYC).", "rev-vdW-DF2 relaxation of whole layers from a shifted start, with no symmetry, in the DFT code, 4 runs (9 to 11 atoms): 40 to 86 s each on 8 vCPUs (AMD EPYC).", "RPBE relaxation of a bulk metal in the DFT code, 2 runs (1 to 2 atoms): 7 to 9 s each on 8 vCPUs (AMD EPYC).", "RPBE relaxation of a clean slab (8 atoms): 6 s on 16 vCPUs (AMD EPYC).", "RPBE relaxation of whole layers, with the search for lower states, in the DFT code, 4 runs (9 to 11 atoms): 82 to 156 s each on 8 vCPUs (AMD EPYC).", "RPBE relaxation of whole layers from a shifted start, with no symmetry, in the DFT code, 4 runs (9 to 11 atoms): 42 to 82 s each on 8 vCPUs (AMD EPYC).", "r²SCAN+rVV10 single point of a clean slab, with the search for lower states, in the DFT code (8 atoms): 70 s on 16 vCPUs (AMD EPYC).", "r²SCAN+rVV10 states of a free atom in the DFT code (1 atoms): 43 s on 8 vCPUs (AMD EPYC).", "PBEsol single point of a clean slab, with the search for lower states, in the DFT code (8 atoms): 37 s on 16 vCPUs (AMD EPYC).", "PBEsol states of a free atom in the DFT code (1 atoms): 13 s on 8 vCPUs (AMD EPYC).", "rev-vdW-DF2 single point of a clean slab, with the search for lower states, in the DFT code (8 atoms): 38 s on 16 vCPUs (AMD EPYC).", "rev-vdW-DF2 states of a free atom in the DFT code (1 atoms): 30 s on 8 vCPUs (AMD EPYC).", "RPBE single point of a clean slab, with the search for lower states, in the DFT code (8 atoms): 37 s on 16 vCPUs (AMD EPYC).", "RPBE states of a free atom in the DFT code (1 atoms): 13 s on 8 vCPUs (AMD EPYC)."]}